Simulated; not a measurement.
{"series": "Clusters of 4 atoms on hydroxylated α-Al₂O₃(0001), with 15.3 bridging OH per nm²", "what_changes": "the metal", "about": "These values are gathered from the members' own records, and the series may have further members that aren't given here. A pair of members is compared in the methods that have both. The methods disagree on it if two put it in opposite orders, each by more than any stated margin, and it's otherwise too close to tell if one is within that margin. Signs are counted likewise. A percentage is null where the mean size is within the margin. Agreement between methods doesn't show that they're right.", "quantities": [{"quantity": "heaped less flat, for the whole cluster (positive if flat is lower), in eV", "methods_and_checks": ["Slab DFT in our DFT code, on the lowest flat and heaped clusters that a search with learned potentials and DFT found. Each semilocal method relaxed those, and any hybrid's or VASP's values are single points. A positive binding is a gain. One that breaks or much stretches a bond of the slab counts as reacted, and is used only where no other was found, or where most clusters react. A cluster is heaped if an atom sits on top of others, or stands over 1.2 Å above one and clearly further from the slab, so an upright one counts. Any other is called flat, and can be tilted, puckered or even three-dimensional. Either may be a saddle. This method missed our own marks against measurements. In r²SCAN+rVV10, dimers' binding on metals had a median error of 47% (0.09 eV; always guessing the measured median gives 34%), too strong in 6 of 14, with the right sign in 10 of 11 changes over 0.1 eV. Lone atoms' binding, nearly all on metals, had a median error of 26% (0.53 eV; always guessing the measured median gives 15%), too strong in 21 of 26, with the right sign in 48 of 62 changes over 0.1 eV. Whether the flat cluster of six is the lower gave the observed wetting in 50 of 59 pairs, and wrongly said 'wets' in 9 and 'does not wet' in 0, while guessing that metals alone are wetted gets 50. No nitride, silica or passivated face was among these. The search can miss a form's lowest cluster, and the slab, its mesh or a sheet's cell can be too small. A search of twice the effort from another seed, on 25 random pairs whose surface mostly stays intact, ended over 0.1 eV lower for 8 of 129 structures and as much higher for 1 (by at most 1.2 eV, or 11% of that one's binding against free atoms). It found 6 forms that the first hadn't, and missed 3. With a denser mesh (and a metal one layer thicker) or a wider sheet, the binding per atom of 12 clusters of four against free atoms moved by at most 0.09 eV (2%). Heaped less flat moved by at most 0.11 eV (10% of its mean size), but for one case whose new search missed the lowest heap, by 2.0 eV."], "members": [{"member": "Ag", "note": "Its flat form's atoms differ in height by 0.9 Å, so that form isn't a level layer.", "r²SCAN+rVV10": -0.1, "PBEsol": -0.22, "rev-vdW-DF2": -0.18, "HSE06+D3(BJ)": -0.07}, {"member": "Al", "note": "Its flat form's atoms differ in height by 1.2 Å, so that form isn't a level layer. In PBEsol its lone adatom is another, from a wider search. Its own record lists doubts.", "r²SCAN+rVV10": -0.97, "HSE06+D3(BJ)": -0.91}, {"member": "Au", "note": "Its flat form's atoms differ in height by 0.8 Å, so that form isn't a level layer. Its own record lists doubts.", "r²SCAN+rVV10": -1.1, "PBEsol": -1.2, "rev-vdW-DF2": -1.05, "HSE06+D3(BJ)": -0.9}, {"member": "Bi", "note": "Its flat form's atoms differ in height by 0.8 Å, so that form isn't a level layer.", "r²SCAN+rVV10": -1.5, "PBEsol": -1.82, "rev-vdW-DF2": -1.62, "HSE06+D3(BJ)": -1.55}, {"member": "Cu", "note": "Its flat form's atoms differ in height by 1.2 Å, so that form isn't a level layer. In PBEsol its lone adatom is another, from a wider search. Its own record lists doubts.", "r²SCAN+rVV10": -1.05, "PBEsol": -1.04, "rev-vdW-DF2": -0.89, "HSE06+D3(BJ)": -0.83}, {"member": "In", "r²SCAN+rVV10": 0.46, "PBEsol": 0.35, "rev-vdW-DF2": 0.42, "HSE06+D3(BJ)": 0.47}, {"member": "Ir", "note": "Its flat form's atoms differ in height by 1.1 Å, so that form isn't a level layer. Its own record lists doubts.", "r²SCAN+rVV10": -0.67, "PBEsol": -0.72, "rev-vdW-DF2": -0.74, "HSE06+D3(BJ)": -0.68}, {"member": "Mo", "note": "Its flat form's atoms differ in height by 1.1 Å, so that form isn't a level layer. Its own record lists doubts.", "r²SCAN+rVV10": -0.14, "PBEsol": -0.11, "rev-vdW-DF2": -0.23, "HSE06+D3(BJ)": -0.04}, {"member": "Nb", "note": "A reacted structure lies 1.6 eV lower in r²SCAN+rVV10. Its own record lists doubts.", "r²SCAN+rVV10": 0.01, "PBEsol": -0.06, "rev-vdW-DF2": -0.2, "HSE06+D3(BJ)": 0.03}, {"member": "Ni", "note": "Its flat form's atoms differ in height by 1.0 Å, so that form isn't a level layer. In PBEsol and rev-vdW-DF2 a structure is from another search. Its own record lists doubts.", "r²SCAN+rVV10": -0.57, "HSE06+D3(BJ)": -0.1}, {"member": "Pt", "note": "Its flat form's atoms differ in height by 1.1 Å, so that form isn't a level layer. Its own record lists doubts.", "r²SCAN+rVV10": -1.48, "PBEsol": -1.5, "rev-vdW-DF2": -1.21, "HSE06+D3(BJ)": -1.86}, {"member": "Re", "note": "Its flat form's atoms differ in height by 1.1 Å, so that form isn't a level layer. Its own record lists doubts.", "r²SCAN+rVV10": -0.08, "PBEsol": -0.18, "rev-vdW-DF2": -0.24, "HSE06+D3(BJ)": 0.02}, {"member": "Ru", "note": "Its flat form's atoms differ in height by 0.9 Å, so that form isn't a level layer. Its own record lists doubts.", "r²SCAN+rVV10": -0.29, "PBEsol": -0.46, "rev-vdW-DF2": -0.89, "HSE06+D3(BJ)": 0.05}, {"member": "Sb", "note": "Its flat form's atoms differ in height by 0.9 Å, so that form isn't a level layer.", "r²SCAN+rVV10": -1.65, "rev-vdW-DF2": -1.71, "HSE06+D3(BJ)": -1.63}, {"member": "Sn", "note": "Its flat form's atoms differ in height by 0.9 Å, so that form isn't a level layer. Its own record lists doubts.", "r²SCAN+rVV10": -0.09, "PBEsol": -0.16, "rev-vdW-DF2": -0.08, "HSE06+D3(BJ)": -0.11}, {"member": "Ta", "note": "Its flat form's atoms differ in height by 1.0 Å, so that form isn't a level layer. A reacted structure lies 2.1 eV lower in r²SCAN+rVV10. Its own record lists doubts.", "r²SCAN+rVV10": -0.6, "PBEsol": -0.52, "rev-vdW-DF2": -0.66, "HSE06+D3(BJ)": -0.61}, {"member": "W", "note": "Its flat form's atoms differ in height by 0.8 Å, so that form isn't a level layer. A reacted structure lies 2.2 eV lower in r²SCAN+rVV10. Its own record lists doubts.", "r²SCAN+rVV10": -0.92, "PBEsol": -0.77, "rev-vdW-DF2": -0.59, "HSE06+D3(BJ)": -0.86}, {"member": "Zn", "note": "Its flat form's atoms differ in height by 0.9 Å, so that form isn't a level layer. Its own record lists doubts.", "r²SCAN+rVV10": -0.6, "PBEsol": -0.69, "rev-vdW-DF2": -0.31, "HSE06+D3(BJ)": -0.42}], "agreement": {"margin": 0.05, "all methods": {"on_each_member's_sign": {"agree": 14, "disagree": 0, "too_close_to_tell": 4}, "on_each_pair's_order": {"agree": 117, "disagree": 18, "too_close_to_tell": 18}}, "HSE06+D3(BJ) against r²SCAN+rVV10": {"on_each_member's_sign": {"agree": 14, "disagree": 0, "too_close_to_tell": 4}, "on_each_pair's_order": {"agree": 129, "disagree": 5, "too_close_to_tell": 19}, "mean_difference": 0.0744, "mean_absolute_difference_as_percent_of_the_mean_size": 18.6, "mean_absolute_difference_in_changes_between_members_as_percent_of_their_mean_size": 27.1}, "rev-vdW-DF2 against r²SCAN+rVV10": {"on_each_member's_sign": {"agree": 15, "disagree": 0, "too_close_to_tell": 1}, "on_each_pair's_order": {"agree": 100, "disagree": 7, "too_close_to_tell": 13}, "mean_difference": -0.0238, "mean_absolute_difference_as_percent_of_the_mean_size": 24.2, "mean_absolute_difference_in_changes_between_members_as_percent_of_their_mean_size": 33.4}, "PBEsol against r²SCAN+rVV10": {"on_each_member's_sign": {"agree": 14, "disagree": 0, "too_close_to_tell": 1}, "on_each_pair's_order": {"agree": 93, "disagree": 1, "too_close_to_tell": 11}, "mean_difference": -0.0633, "mean_absolute_difference_as_percent_of_the_mean_size": 16.4, "mean_absolute_difference_in_changes_between_members_as_percent_of_their_mean_size": 18.0}}}, {"quantity": "binding per atom, against lone adatoms, in eV", "methods_and_checks": ["Slab DFT in our DFT code, on the lowest flat and heaped clusters that a search with learned potentials and DFT found. Each semilocal method relaxed those, and any hybrid's or VASP's values are single points. A positive binding is a gain. One that breaks or much stretches a bond of the slab counts as reacted, and is used only where no other was found, or where most clusters react. A cluster is heaped if an atom sits on top of others, or stands over 1.2 Å above one and clearly further from the slab, so an upright one counts. Any other is called flat, and can be tilted, puckered or even three-dimensional. Either may be a saddle. This method missed our own marks against measurements. In r²SCAN+rVV10, dimers' binding on metals had a median error of 47% (0.09 eV; always guessing the measured median gives 34%), too strong in 6 of 14, with the right sign in 10 of 11 changes over 0.1 eV. Lone atoms' binding, nearly all on metals, had a median error of 26% (0.53 eV; always guessing the measured median gives 15%), too strong in 21 of 26, with the right sign in 48 of 62 changes over 0.1 eV. Whether the flat cluster of six is the lower gave the observed wetting in 50 of 59 pairs, and wrongly said 'wets' in 9 and 'does not wet' in 0, while guessing that metals alone are wetted gets 50. No nitride, silica or passivated face was among these. The search can miss a form's lowest cluster, and the slab, its mesh or a sheet's cell can be too small. A search of twice the effort from another seed, on 25 random pairs whose surface mostly stays intact, ended over 0.1 eV lower for 8 of 129 structures and as much higher for 1 (by at most 1.2 eV, or 11% of that one's binding against free atoms). It found 6 forms that the first hadn't, and missed 3. With a denser mesh (and a metal one layer thicker) or a wider sheet, the binding per atom of 12 clusters of four against free atoms moved by at most 0.09 eV (2%). Heaped less flat moved by at most 0.11 eV (10% of its mean size), but for one case whose new search missed the lowest heap, by 2.0 eV."], "members": [{"member": "Ag", "note": "Its flat form's atoms differ in height by 0.9 Å, so that form isn't a level layer.", "r²SCAN+rVV10": 1.03, "PBEsol": 1.2, "rev-vdW-DF2": 1.04, "HSE06+D3(BJ)": 0.99}, {"member": "Al", "note": "Its flat form's atoms differ in height by 1.2 Å, so that form isn't a level layer. In PBEsol its lone adatom is another, from a wider search. Its own record lists doubts.", "r²SCAN+rVV10": 0.99, "PBEsol": 0.95, "rev-vdW-DF2": 0.84, "HSE06+D3(BJ)": 0.83}, {"member": "Au", "note": "Its flat form's atoms differ in height by 0.8 Å, so that form isn't a level layer. Its own record lists doubts.", "r²SCAN+rVV10": 1.31, "PBEsol": 1.46, "rev-vdW-DF2": 1.29, "HSE06+D3(BJ)": 1.28}, {"member": "Bi", "note": "Its flat form's atoms differ in height by 0.8 Å, so that form isn't a level layer.", "r²SCAN+rVV10": 1.86, "PBEsol": 2.04, "rev-vdW-DF2": 1.89, "HSE06+D3(BJ)": 1.85}, {"member": "Cu", "note": "Its flat form's atoms differ in height by 1.2 Å, so that form isn't a level layer. In PBEsol its lone adatom is another, from a wider search. Its own record lists doubts.", "r²SCAN+rVV10": 1.15, "PBEsol": 1.25, "rev-vdW-DF2": 1.17, "HSE06+D3(BJ)": 1.08}, {"member": "In", "r²SCAN+rVV10": 0.72, "PBEsol": 0.84, "rev-vdW-DF2": 0.73, "HSE06+D3(BJ)": 0.63}, {"member": "Ir", "note": "Its flat form's atoms differ in height by 1.1 Å, so that form isn't a level layer. Its own record lists doubts.", "r²SCAN+rVV10": 2.65, "PBEsol": 3.0, "rev-vdW-DF2": 2.75, "HSE06+D3(BJ)": 2.24}, {"member": "Mg", "note": "Its own record lists doubts.", "r²SCAN+rVV10": 0.39, "PBEsol": 0.42, "rev-vdW-DF2": 0.24, "HSE06+D3(BJ)": 0.31}, {"member": "Mo", "note": "Its flat form's atoms differ in height by 1.1 Å, so that form isn't a level layer. Its own record lists doubts.", "r²SCAN+rVV10": 1.95, "PBEsol": 3.15, "rev-vdW-DF2": 2.88, "HSE06+D3(BJ)": 1.62}, {"member": "Nb", "note": "A reacted structure lies 1.6 eV lower in r²SCAN+rVV10. Its own record lists doubts.", "r²SCAN+rVV10": 2.2, "PBEsol": 3.13, "rev-vdW-DF2": 2.91, "HSE06+D3(BJ)": 2.05}, {"member": "Ni", "note": "Its flat form's atoms differ in height by 1.0 Å, so that form isn't a level layer. In PBEsol and rev-vdW-DF2 a structure is from another search. Its own record lists doubts.", "r²SCAN+rVV10": 1.23, "PBEsol": 1.54, "rev-vdW-DF2": 1.36, "HSE06+D3(BJ)": 0.8}, {"member": "Pd", "note": "Its own record lists doubts.", "r²SCAN+rVV10": 1.07, "PBEsol": 1.08, "rev-vdW-DF2": 0.94, "HSE06+D3(BJ)": 0.8}, {"member": "Pt", "note": "Its flat form's atoms differ in height by 1.1 Å, so that form isn't a level layer. Its own record lists doubts.", "r²SCAN+rVV10": 1.57, "PBEsol": 1.62, "rev-vdW-DF2": 1.45, "HSE06+D3(BJ)": 1.38}, {"member": "Re", "note": "Its flat form's atoms differ in height by 1.1 Å, so that form isn't a level layer. Its own record lists doubts.", "r²SCAN+rVV10": 2.92, "PBEsol": 3.85, "rev-vdW-DF2": 3.47, "HSE06+D3(BJ)": 2.41}, {"member": "Rh", "note": "In PBEsol its lone adatom is another, from a wider search. Its own record lists doubts.", "r²SCAN+rVV10": 1.79, "PBEsol": 1.96, "rev-vdW-DF2": 1.84, "HSE06+D3(BJ)": 1.35}, {"member": "Ru", "note": "Its flat form's atoms differ in height by 0.9 Å, so that form isn't a level layer. Its own record lists doubts.", "r²SCAN+rVV10": 2.13, "PBEsol": 3.17, "rev-vdW-DF2": 2.88, "HSE06+D3(BJ)": 1.68}, {"member": "Sb", "note": "Its flat form's atoms differ in height by 0.9 Å, so that form isn't a level layer.", "r²SCAN+rVV10": 1.98, "PBEsol": 2.1, "rev-vdW-DF2": 1.96, "HSE06+D3(BJ)": 1.92}, {"member": "Sn", "note": "Its flat form's atoms differ in height by 0.9 Å, so that form isn't a level layer. Its own record lists doubts.", "r²SCAN+rVV10": 1.28, "PBEsol": 1.55, "rev-vdW-DF2": 1.37, "HSE06+D3(BJ)": 1.3}, {"member": "Ta", "note": "Its flat form's atoms differ in height by 1.0 Å, so that form isn't a level layer. A reacted structure lies 2.1 eV lower in r²SCAN+rVV10. Its own record lists doubts.", "r²SCAN+rVV10": 3.15, "PBEsol": 3.73, "rev-vdW-DF2": 3.44, "HSE06+D3(BJ)": 2.88}, {"member": "W", "note": "Its flat form's atoms differ in height by 0.8 Å, so that form isn't a level layer. A reacted structure lies 2.2 eV lower in r²SCAN+rVV10. Its own record lists doubts.", "r²SCAN+rVV10": 3.2, "PBEsol": 3.86, "rev-vdW-DF2": 3.5, "HSE06+D3(BJ)": 2.85}, {"member": "Zn", "note": "Its flat form's atoms differ in height by 0.9 Å, so that form isn't a level layer. Its own record lists doubts.", "r²SCAN+rVV10": 0.32, "PBEsol": 0.39, "rev-vdW-DF2": 0.14, "HSE06+D3(BJ)": 0.11}], "agreement": {"margin": 0.04, "all methods": {"on_each_member's_sign": {"agree": 21, "disagree": 0}, "on_each_pair's_order": {"agree": 185, "disagree": 11, "too_close_to_tell": 14}}, "PBEsol against r²SCAN+rVV10": {"on_each_member's_sign": {"agree": 21, "disagree": 0}, "on_each_pair's_order": {"agree": 195, "disagree": 5, "too_close_to_tell": 10}, "mean_difference": 0.352, "mean_absolute_difference_as_percent_of_the_mean_size": 21.4, "mean_absolute_difference_in_changes_between_members_as_percent_of_their_mean_size": 41.7}, "rev-vdW-DF2 against r²SCAN+rVV10": {"on_each_member's_sign": {"agree": 21, "disagree": 0}, "on_each_pair's_order": {"agree": 196, "disagree": 4, "too_close_to_tell": 10}, "mean_difference": 0.152, "mean_absolute_difference_as_percent_of_the_mean_size": 13.6, "mean_absolute_difference_in_changes_between_members_as_percent_of_their_mean_size": 35.2}, "HSE06+D3(BJ) against r²SCAN+rVV10": {"on_each_member's_sign": {"agree": 21, "disagree": 0}, "on_each_pair's_order": {"agree": 196, "disagree": 5, "too_close_to_tell": 9}, "mean_difference": -0.216, "mean_absolute_difference_as_percent_of_the_mean_size": 13.1, "mean_absolute_difference_in_changes_between_members_as_percent_of_their_mean_size": 20.1}}}, {"quantity": "energy per atom over the bulk metal, in eV", "methods_and_checks": ["Slab DFT in our DFT code, on the lowest flat and heaped clusters that a search with learned potentials and DFT found. Each semilocal method relaxed those, and any hybrid's or VASP's values are single points. A positive binding is a gain. One that breaks or much stretches a bond of the slab counts as reacted, and is used only where no other was found, or where most clusters react. A cluster is heaped if an atom sits on top of others, or stands over 1.2 Å above one and clearly further from the slab, so an upright one counts. Any other is called flat, and can be tilted, puckered or even three-dimensional. Either may be a saddle. This method missed our own marks against measurements. In r²SCAN+rVV10, dimers' binding on metals had a median error of 47% (0.09 eV; always guessing the measured median gives 34%), too strong in 6 of 14, with the right sign in 10 of 11 changes over 0.1 eV. Lone atoms' binding, nearly all on metals, had a median error of 26% (0.53 eV; always guessing the measured median gives 15%), too strong in 21 of 26, with the right sign in 48 of 62 changes over 0.1 eV. Whether the flat cluster of six is the lower gave the observed wetting in 50 of 59 pairs, and wrongly said 'wets' in 9 and 'does not wet' in 0, while guessing that metals alone are wetted gets 50. No nitride, silica or passivated face was among these. The search can miss a form's lowest cluster, and the slab, its mesh or a sheet's cell can be too small. A search of twice the effort from another seed, on 25 random pairs whose surface mostly stays intact, ended over 0.1 eV lower for 8 of 129 structures and as much higher for 1 (by at most 1.2 eV, or 11% of that one's binding against free atoms). It found 6 forms that the first hadn't, and missed 3. With a denser mesh (and a metal one layer thicker) or a wider sheet, the binding per atom of 12 clusters of four against free atoms moved by at most 0.09 eV (2%). Heaped less flat moved by at most 0.11 eV (10% of its mean size), but for one case whose new search missed the lowest heap, by 2.0 eV."], "members": [{"member": "Ag", "note": "Its flat form's atoms differ in height by 0.9 Å, so that form isn't a level layer.", "r²SCAN+rVV10": 1.5, "PBEsol": 1.44, "rev-vdW-DF2": 1.25}, {"member": "Al", "note": "Its flat form's atoms differ in height by 1.2 Å, so that form isn't a level layer. In PBEsol its lone adatom is another, from a wider search. Its own record lists doubts.", "r²SCAN+rVV10": 1.43, "PBEsol": 1.47, "rev-vdW-DF2": 1.28}, {"member": "Au", "note": "Its flat form's atoms differ in height by 0.8 Å, so that form isn't a level layer. Its own record lists doubts.", "r²SCAN+rVV10": 1.49, "PBEsol": 1.42, "rev-vdW-DF2": 1.26}, {"member": "Cu", "note": "Its flat form's atoms differ in height by 1.2 Å, so that form isn't a level layer. In PBEsol its lone adatom is another, from a wider search. Its own record lists doubts.", "r²SCAN+rVV10": 1.88, "PBEsol": 1.83, "rev-vdW-DF2": 1.59}, {"member": "Ir", "note": "Its flat form's atoms differ in height by 1.1 Å, so that form isn't a level layer. Its own record lists doubts.", "r²SCAN+rVV10": 3.52, "PBEsol": 3.64, "rev-vdW-DF2": 3.38}, {"member": "Mg", "note": "Its own record lists doubts.", "r²SCAN+rVV10": 0.9, "PBEsol": 0.88, "rev-vdW-DF2": 0.72}, {"member": "Mo", "note": "Its flat form's atoms differ in height by 1.1 Å, so that form isn't a level layer. Its own record lists doubts.", "r²SCAN+rVV10": 3.49, "PBEsol": 3.55, "rev-vdW-DF2": 3.35}, {"member": "Nb", "note": "A reacted structure lies 1.6 eV lower in r²SCAN+rVV10. Its own record lists doubts.", "r²SCAN+rVV10": 3.09, "PBEsol": 3.12, "rev-vdW-DF2": 2.96}, {"member": "Ni", "note": "Its flat form's atoms differ in height by 1.0 Å, so that form isn't a level layer. In PBEsol and rev-vdW-DF2 a structure is from another search. Its own record lists doubts.", "r²SCAN+rVV10": 2.3, "PBEsol": 2.43, "rev-vdW-DF2": 2.21}, {"member": "Pd", "note": "Its own record lists doubts.", "r²SCAN+rVV10": 1.99, "PBEsol": 2.03, "rev-vdW-DF2": 1.87}, {"member": "Pt", "note": "Its flat form's atoms differ in height by 1.1 Å, so that form isn't a level layer. Its own record lists doubts.", "r²SCAN+rVV10": 2.56, "PBEsol": 2.59, "rev-vdW-DF2": 2.42}, {"member": "Re", "note": "Its flat form's atoms differ in height by 1.1 Å, so that form isn't a level layer. Its own record lists doubts.", "r²SCAN+rVV10": 4.25, "PBEsol": 4.27, "rev-vdW-DF2": 4.01}, {"member": "Rh", "note": "In PBEsol its lone adatom is another, from a wider search. Its own record lists doubts.", "r²SCAN+rVV10": 2.89, "PBEsol": 3.12, "rev-vdW-DF2": 2.9}, {"member": "Ru", "note": "Its flat form's atoms differ in height by 0.9 Å, so that form isn't a level layer. Its own record lists doubts.", "r²SCAN+rVV10": 3.54, "PBEsol": 3.68, "rev-vdW-DF2": 3.45}, {"member": "Ta", "note": "Its flat form's atoms differ in height by 1.0 Å, so that form isn't a level layer. A reacted structure lies 2.1 eV lower in r²SCAN+rVV10. Its own record lists doubts.", "r²SCAN+rVV10": 3.65, "PBEsol": 3.57, "rev-vdW-DF2": 3.35}, {"member": "W", "note": "Its flat form's atoms differ in height by 0.8 Å, so that form isn't a level layer. A reacted structure lies 2.2 eV lower in r²SCAN+rVV10. Its own record lists doubts.", "r²SCAN+rVV10": 4.24, "PBEsol": 4.17, "rev-vdW-DF2": 3.97}, {"member": "Zn", "note": "Its flat form's atoms differ in height by 0.9 Å, so that form isn't a level layer. Its own record lists doubts.", "r²SCAN+rVV10": 1.09, "PBEsol": 1.05, "rev-vdW-DF2": 0.79}], "agreement": {"margin": 0.04, "all methods": {"on_each_member's_sign": {"agree": 17, "disagree": 0}, "on_each_pair's_order": {"agree": 126, "disagree": 3, "too_close_to_tell": 7}}, "PBEsol against r²SCAN+rVV10": {"on_each_member's_sign": {"agree": 17, "disagree": 0}, "on_each_pair's_order": {"agree": 126, "disagree": 3, "too_close_to_tell": 7}, "mean_difference": 0.0265, "mean_absolute_difference_as_percent_of_the_mean_size": 2.8, "mean_absolute_difference_in_changes_between_members_as_percent_of_their_mean_size": 7.8}, "rev-vdW-DF2 against r²SCAN+rVV10": {"on_each_member's_sign": {"agree": 17, "disagree": 0}, "on_each_pair's_order": {"agree": 127, "disagree": 1, "too_close_to_tell": 8}, "mean_difference": -0.179, "mean_absolute_difference_as_percent_of_the_mean_size": 7.0, "mean_absolute_difference_in_changes_between_members_as_percent_of_their_mean_size": 7.8}}}]}